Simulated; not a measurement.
{"subject": "Diffusion of C along the (21-31) twin boundary of Ru (hcp)", "series": ["Solutes and the host's own atoms diffusing along the (21-31) twin boundary of Ru (hcp), in which the moving element changes", "Diffusion of C along grain boundaries of Ru (hcp), in which the boundary changes", "Diffusion of C along the (21-31) twin boundary of metals, in which the host changes"], "method": "Plane-wave PAW r²SCAN, at a cutoff of 450 eV, with no spin–orbit coupling, zero-point energy, tunnelling or entropy. The periodic cell has 168 sites and one defect, 8.9 Å from its images. Its size is fixed, as are the atoms at its second boundary, 12.4 Å away. The perfect crystal's cell has 96 sites, and meshes that are about as dense. A learned potential proposed the defect's forms and the hops between them, some of several atoms at once, within about 4.5 Å of the boundary. An optimiser of ours then relaxed on r²SCAN's forces the forms that might be lowest, and the forms and saddles of the lowest routes, aiming at 0.03 eV/Å, on 4 k-points and with a Gaussian smearing of 0.25 eV. Those runs had no spin. Hops in which atoms pass from site to site in a ring round the cell were left out. Each relaxed hop was traced from end to end, in steps that move no atom by more than about 1 Å, so a short one may have no points but its ends and its top. No frequencies were calculated. Each energy is a single point on 25 k-points, with a search for lower electronic states, extrapolated from a smearing of 0.15 eV. There the program solves a few k-points and interpolates to the rest, and the search's trials take a coarser mesh. The other methods are such single points on r²SCAN's deciding structures, on 25 k-points, scaled to their own volume of Ru: PBEsol (390 eV, lengths × 0.9954) and RPBE (390 eV, lengths × 1.0116). Lengths, charges and moments are r²SCAN's. A route is a chain of hops that carries C on without end, at least partly along the named direction, and its migration barrier is its highest point over that defect's lowest form. Each activation energy counts from the lowest state in its own cell, so where the boundary binds the mover it can have a higher one than the crystal and still carry more. An activation energy adds the cost of forming that defect from the lowest state of C in the same cell, with the host's atoms taken from or given to the perfect crystal. C was made to travel only as an interstitial.", "known_errors": "In random cases without a gap, a second search, twice as hard and on another potential, changed the easiest direction's value by 0.03 eV on average (2% of the mean value), and by over 0.1 eV in 4 of 32, and the other direction's by 0.02 eV on average (1% of the mean value), and by over 0.1 eV in 3 of 32. In tests, mostly of metals' grain boundaries, a new search in a cell of about twice the area changed the easiest direction's value by 0.15 eV on average (8% of the mean value), and by over 0.1 eV in 7 of 12, and the other direction's by 0.13 eV on average (6% of the mean value), and by over 0.1 eV in 3 of 11. One ordered boundary or interface at 0 K isn't a real one, which is more disordered and has many routes.", "lab_check": "This sort missed its lab check, of activation energies in metals. Differences between guests in one metal were off by 0.41 eV, or 148% of their measured size. Differences between metals' self-diffusion were off by 0.50 eV, or 54% of their measured size. Most guests' measurements are of the triple product, which includes segregation, and were compared with the route's top over the guest in the perfect crystal. The median of three of our higher-energy boundaries stood for a polycrystal. Each was taken in its easiest direction, though a real polycrystal needs the harder ones too.", "clean_boundary": {"method": "r²SCAN", "crystal": "hcp", "disorientation_deg": 31.92, "energy_J_m2": 1.965, "excess_volume_A": 0.3, "work_of_separation_J_m2": 5.08, "roomiest_hole_radius_A": 2.09, "roomiest_hole_radius_in_the_bulk_A": 1.89, "repeat_in_coincidence_cells": 1, "found_by": "A search of 1,665 trials on interatomic potentials, ranked by the learned PET-MAD, varied the grains' slide, the boundary's number of atoms and its repeat, at the crystal's composition. r²SCAN relaxed the lowest candidates, and this is the lowest of those that ended soundly, or the simplest that ties with it."}, "in_the_perfect_crystal": [{"defect": "C on a site", "searched": {"PET-MAD": {"starts": 5, "forms": 1}, "r²SCAN": {"forms": 1}}, "forms": [{"form": "A", "C": {"neighbours_A": {"Ru": [1.97, 1.97, 1.98, 1.98, 2.21]}, "next_atom_beyond_those_A": 3.15, "Voronoi_volume_A3": 11.5, "from_the_nearest_Ru_site_A": 1.59, "Bader_charge_e": -0.76}, "over_the_lowest_form_eV": {"r²SCAN": 0.0}}], "lowest_form_over_the_lowest_state_of_C_here_eV": {"r²SCAN": 1.9, "PBEsol": 2.12, "RPBE": 1.84}}, {"defect": "C as an interstitial", "searched": {"PET-MAD": {"starts": 23, "forms": 2, "paths": 15}, "r²SCAN": {"forms": 1, "paths": 1, "further_tops_looked_at": 1}}, "forms": [{"form": "A", "C": {"neighbours_A": {"Ru": [2.0, 2.0, 2.0, 2.0, 2.0, 2.0]}, "next_atom_beyond_those_A": 3.34, "Voronoi_volume_A3": 8.0, "Bader_charge_e": -0.9}, "over_the_lowest_form_eV": {"r²SCAN": 0.0}}], "lowest_form_over_the_lowest_state_of_C_here_eV": {"r²SCAN": 0.0, "PBEsol": 0.0, "RPBE": 0.0}, "main_hops": [{"hop": 1, "between_forms": ["A", "A"], "atoms_that_move_A": [["C", 2.13]], "C_at_the_top": {"neighbours_A": {"Ru": [1.83, 1.83, 1.83]}, "next_atom_beyond_those_A": 2.65, "Voronoi_volume_A3": 9.3, "Bader_charge_e": -0.63}, "top_over_its_two_ends_eV": {"r²SCAN": [1.46, 1.46]}, "top_over_the_lowest_form_eV": {"r²SCAN": 1.46}}], "lowest_route_in_any_direction": {"hops_in_a_repeat": 2, "repeat_A": 4.26, "highest_hop": 1, "migration_barrier_eV": {"r²SCAN": 1.46, "PBEsol": 1.58, "RPBE": 1.39}}}], "at_the_boundary": [{"defect": "C on a site", "searched": {"PET-MAD": {"starts": 36, "forms": 20}, "r²SCAN": {"forms": 4}}, "forms": [{"form": "A", "C": {"height_A": 1.45, "neighbours_A": {"Ru": [2.01, 2.03, 2.09, 2.11, 2.28]}, "next_atom_beyond_those_A": 2.9, "Voronoi_volume_A3": 11.2, "from_the_nearest_Ru_site_A": 0.96, "Bader_charge_e": -0.76}, "over_the_lowest_form_eV": {"r²SCAN": 0.0}}], "lowest_form_over_the_lowest_state_of_C_here_eV": {"r²SCAN": 1.15, "PBEsol": 1.29, "RPBE": 1.09}}, {"defect": "C as an interstitial", "searched": {"PET-MAD": {"starts": 134, "forms": 43, "paths": 291}, "r²SCAN": {"forms": 8, "paths": 10, "further_tops_looked_at": 8}}, "forms": [{"form": "A", "C": {"height_A": 0.48, "neighbours_A": {"Ru": [2.01, 2.04, 2.08, 2.2, 2.2, 2.25]}, "next_atom_beyond_those_A": 2.77, "Voronoi_volume_A3": 10.1, "Bader_charge_e": -0.82}, "over_the_lowest_form_eV": {"r²SCAN": 0.0}}, {"form": "B", "C": {"height_A": 0.19, "neighbours_A": {"Ru": [2.08, 2.08, 2.12, 2.14, 2.29, 2.33, 2.34]}, "next_atom_beyond_those_A": 2.85, "Voronoi_volume_A3": 10.0, "Bader_charge_e": -0.85}, "over_the_lowest_form_eV": {"r²SCAN": 0.01}}, {"form": "C", "C": {"height_A": 0.31, "neighbours_A": {"Ru": [2.07, 2.08, 2.12, 2.14, 2.21, 2.33]}, "next_atom_beyond_those_A": 2.69, "Voronoi_volume_A3": 10.4, "Bader_charge_e": -0.8}, "over_the_lowest_form_eV": {"r²SCAN": 0.04}}, {"form": "D", "C": {"height_A": 0.19, "neighbours_A": {"Ru": [1.96, 1.97, 2.06, 2.1, 2.24]}, "next_atom_beyond_those_A": 2.73, "Voronoi_volume_A3": 10.1, "Bader_charge_e": -0.78}, "over_the_lowest_form_eV": {"r²SCAN": 0.05}}, {"form": "E", "C": {"height_A": 0.29, "neighbours_A": {"Ru": [1.93, 1.97, 2.03, 2.04, 2.14]}, "next_atom_beyond_those_A": 2.64, "Voronoi_volume_A3": 9.6, "Bader_charge_e": -0.77}, "over_the_lowest_form_eV": {"r²SCAN": 0.57}}, {"form": "F", "C": {"height_A": 1.45, "neighbours_A": {"Ru": [1.96, 1.97, 2.04, 2.07, 2.07, 2.08]}, "next_atom_beyond_those_A": 3.33, "Voronoi_volume_A3": 8.6, "Bader_charge_e": -0.91}, "over_the_lowest_form_eV": {"r²SCAN": 0.66}}, {"form": "G", "C": {"height_A": 1.55, "neighbours_A": {"Ru": [1.89, 1.95, 2.02, 2.04, 2.1]}, "next_atom_beyond_those_A": 2.57, "Voronoi_volume_A3": 9.4, "Bader_charge_e": -0.78}, "over_the_lowest_form_eV": {"r²SCAN": 0.96}}], "lowest_form_over_the_lowest_state_of_C_here_eV": {"r²SCAN": 0.0, "PBEsol": 0.0, "RPBE": 0.0}, "main_hops": [{"hop": 1, "between_forms": ["B", "D"], "atoms_that_move_A": [["C", 0.82]], "C_at_the_top": {"height_A": 0.22, "neighbours_A": {"Ru": [1.98, 2.0, 2.06]}, "next_atom_beyond_those_A": 2.32, "Voronoi_volume_A3": 10.1, "Bader_charge_e": -0.81}, "top_over_its_two_ends_eV": {"r²SCAN": [0.07, 0.04]}, "top_over_the_lowest_form_eV": {"r²SCAN": 0.09}}, {"hop": 2, "between_forms": ["C", "A"], "atoms_that_move_A": [["C", 1.26]], "C_at_the_top": {"height_A": 0.46, "neighbours_A": {"Ru": [1.99, 2.05, 2.09, 2.24, 2.34, 2.51]}, "next_atom_beyond_those_A": 2.62, "Voronoi_volume_A3": 10.4, "Bader_charge_e": -0.79}, "top_over_its_two_ends_eV": {"r²SCAN": [0.15, 0.2]}, "top_over_the_lowest_form_eV": {"r²SCAN": 0.2}}, {"hop": 3, "between_forms": ["C", "B"], "atoms_that_move_A": [["C", 1.68]], "C_at_the_top": {"height_A": 0.31, "neighbours_A": {"Ru": [2.04, 2.06, 2.11, 2.13, 2.24, 2.43]}, "next_atom_beyond_those_A": 2.71, "Voronoi_volume_A3": 10.6, "Bader_charge_e": -0.79}, "top_over_its_two_ends_eV": {"r²SCAN": [0.19, 0.22]}, "top_over_the_lowest_form_eV": {"r²SCAN": 0.24}}, {"hop": 4, "between_forms": ["A", "D"], "atoms_that_move_A": [["C", 2.16]], "C_at_the_top": {"height_A": 0.05, "neighbours_A": {"Ru": [1.94, 1.96, 1.99, 2.01]}, "next_atom_beyond_those_A": 2.54, "Voronoi_volume_A3": 10.4, "Bader_charge_e": -0.76}, "top_over_its_two_ends_eV": {"r²SCAN": [0.42, 0.37]}, "top_over_the_lowest_form_eV": {"r²SCAN": 0.42}}, {"hop": 5, "between_forms": ["C", "E"], "atoms_that_move_A": [["C", 3.19]], "C_at_the_top": {"height_A": 0.26, "neighbours_A": {"Ru": [1.91, 1.91, 1.97, 1.98, 2.18]}, "next_atom_beyond_those_A": 2.67, "Voronoi_volume_A3": 9.6, "Bader_charge_e": -0.81}, "top_over_its_two_ends_eV": {"r²SCAN": [1.18, 0.65]}, "top_over_the_lowest_form_eV": {"r²SCAN": 1.22}}, {"hop": 6, "between_forms": ["A", "F"], "atoms_that_move_A": [["C", 2.5]], "C_at_the_top": {"height_A": 1.02, "neighbours_A": {"Ru": [1.86, 1.89, 1.95]}, "next_atom_beyond_those_A": 2.55, "Voronoi_volume_A3": 10.7, "Bader_charge_e": -0.68}, "top_over_its_two_ends_eV": {"r²SCAN": [1.22, 0.57]}, "top_over_the_lowest_form_eV": {"r²SCAN": 1.22}}, {"hop": 7, "between_forms": ["G", "F"], "atoms_that_move_A": [["C", 1.89]], "C_at_the_top": {"height_A": 1.14, "neighbours_A": {"Ru": [1.87, 1.94, 2.03, 2.17, 2.25]}, "next_atom_beyond_those_A": 2.64, "Voronoi_volume_A3": 9.7, "Bader_charge_e": -0.76}, "top_over_its_two_ends_eV": {"r²SCAN": [0.35, 0.65]}, "top_over_the_lowest_form_eV": {"r²SCAN": 1.31}}, {"hop": 8, "between_forms": ["G", "E"], "atoms_that_move_A": [["C", 2.18]], "C_at_the_top": {"height_A": 0.81, "neighbours_A": {"Ru": [1.87, 1.94, 2.02, 2.03]}, "next_atom_beyond_those_A": 2.59, "Voronoi_volume_A3": 10.2, "Bader_charge_e": -0.71}, "top_over_its_two_ends_eV": {"r²SCAN": [0.35, 0.74]}, "top_over_the_lowest_form_eV": {"r²SCAN": 1.31}}], "lowest_route_along_[-12-1-3]": {"hops_in_a_repeat": 4, "repeat_A": {"[-12-1-3]": 5.05, "normal to [-12-1-3]": 0.0}, "highest_hop": 4, "migration_barrier_eV": {"r²SCAN": 0.42, "PBEsol": 0.53, "RPBE": 0.38}}, "lowest_route_along_the_normal_to_[-12-1-3]": {"hops_in_a_repeat": 5, "repeat_A": {"[-12-1-3]": 1.43, "normal to [-12-1-3]": 6.17}, "highest_hop": 8, "migration_barrier_eV": {"r²SCAN": 1.31, "PBEsol": 1.5, "RPBE": 1.2}}}], "result": {"in the perfect crystal": {"carried_in_r²SCAN_by": "C as an interstitial", "activation_energy_eV": {"r²SCAN": 1.46, "PBEsol": 1.58, "RPBE": 1.39}}, "along [-12-1-3]": {"carried_in_r²SCAN_by": "C as an interstitial", "activation_energy_eV": {"r²SCAN": 0.42, "PBEsol": 0.53, "RPBE": 0.38}}, "along the normal to [-12-1-3]": {"carried_in_r²SCAN_by": "C as an interstitial", "activation_energy_eV": {"r²SCAN": 1.31, "PBEsol": 1.5, "RPBE": 1.2}}, "segregation_energy_eV_negative_if_bound": {"r²SCAN": -1.44, "PBEsol": -1.57, "RPBE": -1.26}, "easiest_top_over_the_lowest_state_in_the_perfect_crystal_eV": {"r²SCAN": -1.02, "PBEsol": -1.03, "RPBE": -0.88}, "easiest_direction_less_the_perfect_crystal_eV": {"r²SCAN": -1.04, "PBEsol": -1.05, "RPBE": -1.01}, "agreement": "The methods agree on the sign. In r²SCAN, PBEsol and RPBE the activation energy is lower along the boundary. They span 0.04 eV, or 4% of the largest.", "with_the_segregation_energy_counted": {"about": "That difference plus the segregation energy is the change in the activation energy of the flux of C, while it's dilute and in equilibrium with the perfect crystal. A strongly bound one soon fills its sites, and then gains less.", "easiest_direction_less_the_perfect_crystal_eV": {"r²SCAN": -2.48, "PBEsol": -2.61, "RPBE": -2.27}, "agreement": "The methods agree on the sign. In r²SCAN, PBEsol and RPBE that flux has a lower activation energy along the boundary. They span 0.34 eV, or 13% of the largest."}, "log10_rates": {"about": "The common logarithm of (kT/h) exp(−E/kT), per second, with that activation energy as E. The prefactor is assumed, and entropies and correlation are left out, so it may be off by a few powers of ten.", "at_100_C": {"easiest direction": {"r²SCAN": 7.2, "PBEsol": 5.7, "RPBE": 7.8, "spread": 2.1}, "perfect crystal": {"r²SCAN": -6.8, "PBEsol": -8.4, "RPBE": -5.9, "spread": 2.5}}, "at_400_C": {"easiest direction": {"r²SCAN": 10.0, "PBEsol": 9.2, "RPBE": 10.3, "spread": 1.1}, "perfect crystal": {"r²SCAN": 2.2, "PBEsol": 1.3, "RPBE": 2.7, "spread": 1.4}}}}, "structures": {"of": "C as an interstitial, at the boundary, relaxed in r²SCAN", "cell_A": [[8.6692, 6.1701, 0.0], [-6.474, 6.1701, 0.0], [0.0, 0.0, 24.8674]], "boundary_at_z_A": 12.43, "symbols": "Ru Ru Ru Ru Ru Ru Ru Ru Ru Ru Ru Ru Ru Ru Ru Ru Ru Ru Ru Ru Ru Ru Ru Ru Ru Ru Ru Ru Ru Ru Ru Ru Ru Ru Ru Ru Ru Ru Ru Ru Ru Ru Ru Ru Ru Ru Ru Ru Ru Ru Ru Ru Ru Ru Ru Ru Ru Ru Ru Ru Ru Ru Ru Ru Ru Ru Ru Ru Ru Ru Ru Ru Ru Ru Ru Ru Ru Ru Ru Ru Ru Ru Ru Ru Ru Ru Ru Ru Ru Ru Ru Ru Ru Ru Ru Ru Ru Ru Ru Ru Ru Ru Ru Ru Ru Ru Ru Ru Ru Ru Ru Ru Ru Ru Ru Ru Ru Ru Ru Ru Ru Ru Ru Ru Ru Ru Ru Ru Ru Ru Ru Ru Ru Ru Ru Ru Ru Ru Ru Ru Ru Ru Ru Ru Ru Ru Ru Ru Ru Ru Ru Ru Ru Ru Ru Ru Ru Ru Ru Ru Ru Ru Ru Ru Ru Ru Ru Ru C", "lowest_form_A": [[4.06, 0.1, 0.57], [3.13, 2.56, 0.91], [-0.53, 4.72, 1.59], [0.55, 2.3, 1.69], [1.62, 5.29, 23.46], [2.69, 2.96, 23.52], [0.23, 3.25, 24.3], [1.37, 0.72, 24.65], [2.63, 6.27, 0.57], [1.7, 8.73, 0.91], [-1.96, 10.88, 1.59], [-0.88, 8.47, 1.69], [0.19, 11.46, 23.46], [1.26, 9.12, 23.52], [-1.19, 9.42, 24.3], [-0.06, 6.89, 24.65], [7.68, 6.27, 0.57], [6.75, 8.73, 0.91], [3.09, 10.88, 1.59], [4.17, 8.47, 1.69], [5.24, 11.46, 23.46], [6.31, 9.12, 23.52], [3.86, 9.42, 24.3], [4.99, 6.89, 24.65], [2.03, 4.41, 2.4], [2.36, 0.62, 2.51], [4.88, 0.36, 3.26], [3.8, 2.76, 3.48], [1.27, 2.47, 4.16], [0.18, 4.87, 4.26], [2.7, 4.58, 4.99], [3.06, 0.81, 5.13], [0.54, 0.52, 5.85], [-0.54, 2.94, 6.02], [1.99, 2.64, 6.73], [0.91, 5.05, 6.88], [3.43, 4.77, 7.62], [3.8, 1.0, 7.75], [1.26, 0.7, 8.43], [0.18, 3.11, 8.59], [2.73, 2.82, 9.29], [1.6, 5.2, 9.52], [-0.94, 4.92, 10.25], [4.52, 1.13, 10.32], [1.98, 0.92, 10.97], [0.9, 3.27, 11.08], [3.39, 2.92, 11.87], [2.26, 5.46, 12.21], [-0.42, 6.04, 13.01], [0.51, 3.61, 13.35], [4.16, 1.46, 14.07], [3.09, 3.9, 14.14], [1.61, 1.73, 14.81], [1.27, 5.54, 14.96], [-1.25, 5.8, 15.71], [-0.16, 3.39, 15.92], [2.35, 3.69, 16.6], [3.45, 1.29, 16.71], [0.92, 1.58, 17.45], [0.56, 5.35, 17.58], [3.08, 5.65, 18.3], [4.16, 3.23, 18.46], [1.63, 3.54, 19.18], [2.72, 1.13, 19.33], [0.19, 1.41, 20.07], [-0.18, 5.19, 20.2], [2.35, 5.48, 20.92], [3.44, 3.07, 21.04], [0.88, 3.37, 21.72], [2.02, 0.99, 21.97], [4.55, 1.27, 22.7], [-0.89, 5.06, 22.8], [0.6, 10.58, 2.4], [0.93, 6.79, 2.51], [3.46, 6.54, 3.26], [2.38, 8.93, 3.48], [-0.15, 8.64, 4.16], [-1.24, 11.04, 4.26], [1.28, 10.75, 4.99], [1.64, 6.98, 5.14], [-0.89, 6.69, 5.85], [-1.96, 9.11, 6.02], [0.56, 8.8, 6.73], [-0.52, 11.22, 6.88], [2.01, 10.94, 7.62], [2.38, 7.16, 7.76], [-0.15, 6.87, 8.47], [-1.24, 9.28, 8.59], [1.3, 8.99, 9.28], [0.18, 11.37, 9.54], [-2.36, 11.09, 10.25], [3.07, 7.3, 10.36], [0.57, 7.07, 11.04], [-0.5, 9.41, 11.08], [1.96, 9.11, 11.86], [0.79, 11.62, 12.21], [-1.85, 12.22, 13.01], [-0.9, 9.76, 13.36], [2.74, 7.61, 14.03], [1.66, 10.02, 14.12], [0.2, 7.91, 14.85], [-0.15, 11.7, 14.95], [-2.68, 11.97, 15.71], [-1.6, 9.57, 15.92], [0.93, 9.87, 16.6], [2.02, 7.46, 16.71], [-0.5, 7.76, 17.44], [-0.86, 11.53, 17.59], [1.66, 11.82, 18.31], [2.74, 9.4, 18.47], [0.2, 9.71, 19.18], [1.29, 7.3, 19.32], [-1.24, 7.58, 20.07], [-1.61, 11.36, 20.2], [0.92, 11.66, 20.92], [2.01, 9.24, 21.04], [-0.54, 9.54, 21.72], [0.59, 7.16, 21.97], [3.12, 7.44, 22.7], [-2.31, 11.23, 22.8], [5.65, 10.58, 2.4], [5.98, 6.79, 2.51], [8.51, 6.54, 3.25], [7.42, 8.93, 3.48], [4.89, 8.64, 4.16], [3.8, 11.04, 4.25], [6.33, 10.76, 4.99], [6.69, 6.98, 5.13], [4.16, 6.69, 5.86], [3.08, 9.11, 6.02], [5.61, 8.8, 6.73], [4.53, 11.22, 6.87], [7.05, 10.94, 7.62], [7.42, 7.16, 7.75], [4.89, 6.87, 8.48], [3.8, 9.29, 8.6], [6.35, 8.99, 9.28], [5.22, 11.37, 9.51], [2.7, 11.11, 10.28], [8.12, 7.3, 10.34], [5.61, 7.08, 11.03], [4.55, 9.42, 11.08], [7.0, 9.11, 11.86], [5.82, 11.67, 12.23], [3.17, 12.1, 13.05], [4.15, 9.7, 13.37], [7.76, 7.62, 14.02], [6.71, 10.03, 14.13], [5.23, 7.91, 14.86], [4.91, 11.66, 15.01], [2.36, 11.97, 15.69], [3.45, 9.57, 15.93], [5.98, 9.86, 16.61], [7.07, 7.46, 16.71], [4.55, 7.76, 17.44], [4.18, 11.53, 17.58], [6.71, 11.82, 18.3], [7.79, 9.4, 18.46], [5.25, 9.71, 19.18], [6.34, 7.3, 19.32], [3.81, 7.58, 20.08], [3.44, 11.36, 20.2], [5.97, 11.66, 20.92], [7.06, 9.24, 21.04], [4.5, 9.54, 21.72], [5.64, 7.16, 21.97], [8.17, 7.44, 22.71], [2.74, 11.23, 22.8], [2.55, 1.12, 12.92]], "top_of_the_easiest_route_A": [[4.06, 0.1, 0.57], [3.13, 2.56, 0.91], [-0.53, 4.72, 1.59], [0.55, 2.3, 1.69], [1.62, 5.29, 23.46], [2.69, 2.96, 23.52], [0.23, 3.25, 24.3], [1.37, 0.72, 24.65], [2.63, 6.27, 0.57], [1.7, 8.73, 0.91], [-1.96, 10.88, 1.59], [-0.88, 8.47, 1.69], [0.19, 11.46, 23.46], [1.26, 9.12, 23.52], [-1.19, 9.42, 24.3], [-0.06, 6.89, 24.65], [7.68, 6.27, 0.57], [6.75, 8.73, 0.91], [3.09, 10.88, 1.59], [4.17, 8.47, 1.69], [5.24, 11.46, 23.46], [6.31, 9.12, 23.52], [3.86, 9.42, 24.3], [4.99, 6.89, 24.65], [2.03, 4.41, 2.4], [2.36, 0.62, 2.51], [4.88, 0.36, 3.26], [3.8, 2.76, 3.47], [1.27, 2.47, 4.15], [0.18, 4.87, 4.25], [2.7, 4.58, 4.99], [3.06, 0.81, 5.13], [0.53, 0.51, 5.84], [-0.54, 2.94, 6.01], [1.99, 2.63, 6.72], [0.9, 5.05, 6.88], [3.43, 4.76, 7.62], [3.8, 0.99, 7.75], [1.26, 0.69, 8.42], [0.18, 3.1, 8.58], [2.72, 2.82, 9.27], [1.59, 5.2, 9.52], [-0.94, 4.9, 10.24], [4.5, 1.12, 10.32], [1.92, 0.9, 10.97], [0.9, 3.27, 11.08], [3.41, 2.98, 11.86], [2.25, 5.48, 12.22], [-0.39, 6.02, 13.04], [0.54, 3.58, 13.36], [4.18, 1.47, 14.13], [3.09, 3.9, 14.14], [1.6, 1.74, 14.87], [1.28, 5.54, 14.97], [-1.25, 5.81, 15.71], [-0.15, 3.4, 15.93], [2.36, 3.71, 16.61], [3.46, 1.3, 16.73], [0.93, 1.59, 17.45], [0.57, 5.36, 17.59], [3.09, 5.66, 18.31], [4.17, 3.24, 18.47], [1.64, 3.55, 19.18], [2.72, 1.13, 19.34], [0.19, 1.42, 20.08], [-0.18, 5.19, 20.21], [2.35, 5.49, 20.92], [3.44, 3.07, 21.04], [0.88, 3.37, 21.72], [2.02, 0.99, 21.98], [4.55, 1.27, 22.7], [-0.89, 5.06, 22.8], [0.6, 10.58, 2.4], [0.93, 6.79, 2.51], [3.46, 6.53, 3.26], [2.37, 8.93, 3.47], [-0.16, 8.64, 4.16], [-1.25, 11.04, 4.25], [1.27, 10.75, 4.99], [1.63, 6.98, 5.13], [-0.89, 6.69, 5.85], [-1.97, 9.11, 6.01], [0.56, 8.8, 6.73], [-0.52, 11.22, 6.87], [2.0, 10.93, 7.62], [2.37, 7.15, 7.75], [-0.16, 6.86, 8.47], [-1.25, 9.27, 8.59], [1.3, 8.98, 9.28], [0.18, 11.36, 9.52], [-2.36, 11.1, 10.23], [3.06, 7.3, 10.35], [0.55, 7.07, 11.05], [-0.5, 9.42, 11.08], [1.97, 9.11, 11.86], [0.82, 11.64, 12.23], [-1.85, 12.23, 13.01], [-0.88, 9.79, 13.37], [2.75, 7.62, 14.03], [1.68, 10.04, 14.13], [0.22, 7.92, 14.86], [-0.14, 11.71, 14.96], [-2.67, 11.98, 15.72], [-1.59, 9.59, 15.93], [0.94, 9.87, 16.6], [2.03, 7.47, 16.71], [-0.49, 7.76, 17.44], [-0.86, 11.54, 17.59], [1.66, 11.83, 18.31], [2.74, 9.41, 18.47], [0.21, 9.72, 19.18], [1.29, 7.3, 19.33], [-1.24, 7.58, 20.08], [-1.61, 11.36, 20.2], [0.92, 11.66, 20.92], [2.01, 9.24, 21.04], [-0.54, 9.54, 21.72], [0.59, 7.16, 21.97], [3.12, 7.44, 22.7], [-2.31, 11.23, 22.8], [5.65, 10.58, 2.4], [5.98, 6.79, 2.51], [8.5, 6.53, 3.25], [7.42, 8.93, 3.47], [4.89, 8.63, 4.16], [3.8, 11.04, 4.25], [6.32, 10.75, 4.99], [6.68, 6.98, 5.13], [4.16, 6.69, 5.85], [3.08, 9.1, 6.01], [5.61, 8.8, 6.72], [4.53, 11.21, 6.87], [7.05, 10.93, 7.62], [7.41, 7.15, 7.74], [4.89, 6.86, 8.47], [3.8, 9.27, 8.59], [6.35, 8.98, 9.27], [5.21, 11.35, 9.48], [2.7, 11.09, 10.26], [8.1, 7.29, 10.32], [5.6, 7.06, 11.02], [4.56, 9.41, 11.08], [7.03, 9.05, 11.86], [5.84, 11.56, 12.22], [3.19, 12.18, 13.04], [4.15, 9.74, 13.37], [7.79, 7.62, 14.05], [6.73, 10.02, 14.12], [5.23, 7.92, 14.86], [4.9, 11.68, 14.99], [2.37, 11.97, 15.71], [3.46, 9.58, 15.93], [5.99, 9.87, 16.61], [7.07, 7.47, 16.71], [4.55, 7.76, 17.44], [4.19, 11.53, 17.59], [6.71, 11.82, 18.31], [7.79, 9.41, 18.47], [5.26, 9.72, 19.18], [6.34, 7.3, 19.33], [3.81, 7.58, 20.08], [3.44, 11.36, 20.21], [5.97, 11.66, 20.92], [7.06, 9.24, 21.04], [4.51, 9.54, 21.72], [5.64, 7.16, 21.98], [8.17, 7.44, 22.71], [2.74, 11.23, 22.8], [3.19, 1.09, 12.49]]}, "run_times": ["search for forms and paths on the learned potential PET-MAD, 14 runs (96 to 169 atoms): 2 to 520 s each on 8 vCPUs (AMD EPYC, AMD EPYC 9755, Intel Xeon).", "search for forms and paths on the learned potential PET-MAD, 2 runs (168 to 169 atoms): 20 to 3,106 s each on 16 vCPUs (AMD EPYC, AMD EPYC 9755).", "r²SCAN relaxations of forms, paths and saddles in the DFT code, 25 runs (168 to 169 atoms): 230 to 2,073 s each on 16 vCPUs (AMD EPYC, Intel Xeon).", "force constants on the learned potential PET-MAD, from which DFT's optimiser starts (168 atoms): 64 s on 8 vCPUs (AMD EPYC 9755).", "r²SCAN relaxations of forms, paths and saddles in the DFT code (168 atoms): 15 s on one H100.", "r²SCAN single point, with a search for lower electronic states, in the DFT code, 16 runs (168 to 169 atoms): 58 to 80 s each on one H100.", "PBEsol stresses of the perfect crystal, for its lattice, in the DFT code (2 atoms): 13 s on 16 vCPUs (AMD EPYC).", "PBEsol single point, with a search for lower electronic states, in the DFT code, 7 runs (168 to 169 atoms): 28 to 45 s each on one H100.", "RPBE stresses of the perfect crystal, for its lattice, in the DFT code (2 atoms): 13 s on 16 vCPUs (AMD EPYC).", "RPBE single point, with a search for lower electronic states, in the DFT code, 7 runs (168 to 169 atoms): 27 to 31 s each on one H100.", "r²SCAN single point, with a search for lower electronic states, in the DFT code (168 atoms): 60 s on one H200.", "r²SCAN relaxations of forms, paths and saddles in the DFT code, 3 runs (96 to 97 atoms): 268 to 1,624 s each on 8 vCPUs (AMD EPYC, Intel Xeon).", "r²SCAN single point, with a search for lower electronic states, in the DFT code, 4 runs (96 to 97 atoms): 676 to 835 s each on 8 vCPUs (AMD EPYC).", "PBEsol single point, with a search for lower electronic states, in the DFT code, 4 runs (96 to 97 atoms): 264 to 1,004 s each on 8 vCPUs (AMD EPYC, Intel Xeon).", "RPBE single point, with a search for lower electronic states, in the DFT code, 4 runs (96 to 97 atoms): 291 to 504 s each on 8 vCPUs (AMD EPYC, Intel Xeon)."]}